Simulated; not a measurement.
{"series": "Reactions of VOCl3 in the gas: insertion at V–Cl", "what_changes": "the other molecule", "about": "These values are gathered from the members' own records, and the series may have further members that aren't given here. A pair of members is compared in the methods that have both. The methods disagree on it if two put it in opposite orders, each by more than any stated margin, and it's otherwise too close to tell if one is within that margin. Signs are counted likewise. A percentage is null where the mean size is within the margin. Agreement between methods doesn't show that they're right.", "quantities": [{"quantity": "the reaction's enthalpy at 298 K, in kJ/mol", "methods_and_checks": ["Single points in def2-TZVPD in PySCF, on ωB97X-D3(BJ) structures (or in a few cases ωB97X-V's) that the learned potential OrbMol-v2 proposed, with harmonic thermal terms. Each is one reaction of free molecules in the gas, which was listed by rule, and the pair may react faster in another way. Against measurements on small molecules, ωB97M-V missed three of our five marks. Its reaction enthalpies are off by 7 kJ/mol on average (8%) in 27 cases with no transition metal, which passed, and by 20 (24%) in 14 with one, which missed. Its 16 rates of abstraction are off threefold on average, which passed. Its 12 other rates are off twentyfold, and their changes between like cases by 106%, which missed. The worst are its only two of transition metals: Ti(NMe2)4 with NH3 is ten million times too slow, for no known reason, and Fe(CO)4 with H2, which changes spin, 20,000 times too fast. Its 20 activation energies are off by 7 kJ/mol (42%), which missed. In that order CCSD(T), which lacks that Ti case, is off by 6%, 16%, elevenfold, eightfold and 21%. Four more cases have no calculated rate. Nearly all the rates are of silanes and germanes, and none is of Mo, W, Ru, Rh or Ir, nor of an exchange between centres, a silylation, an addition to an oxo or a transfer of O."], "members": [{"member": "VOCl3 + SiCl2 → VO(SiCl3)Cl2", "note": "Its own record has doubts.", "ωB97M-V": -132.5, "PW6B95-D3(BJ)": -126.2, "PBE0-D3(BJ)": -136.6, "r²SCAN-D4": -120.9}, {"member": "VOCl3 + SiF2 → VO(SiClF2)Cl2", "note": "Its own record has doubts.", "ωB97M-V": -121.4, "PW6B95-D3(BJ)": -116.2, "PBE0-D3(BJ)": -126.3, "r²SCAN-D4": -116.3}, {"member": "VOCl3 + SiH2 → VO(SiH2Cl)Cl2", "note": "Its own record has doubts.", "ωB97M-V": -225.6, "PW6B95-D3(BJ)": -222.2, "PBE0-D3(BJ)": -228.2, "r²SCAN-D4": -213.2}], "agreement": {"margin": 4.0, "all methods": {"on_each_member's_sign": {"agree": 3, "disagree": 0}, "on_each_pair's_order": {"agree": 3, "disagree": 0}}, "PW6B95-D3(BJ) against ωB97M-V": {"on_each_member's_sign": {"agree": 3, "disagree": 0}, "on_each_pair's_order": {"agree": 3, "disagree": 0}, "mean_difference": 4.97, "mean_absolute_difference_as_percent_of_the_mean_size": 3.1, "mean_absolute_difference_in_changes_between_members_as_percent_of_their_mean_size": 2.8}, "PBE0-D3(BJ) against ωB97M-V": {"on_each_member's_sign": {"agree": 3, "disagree": 0}, "on_each_pair's_order": {"agree": 3, "disagree": 0}, "mean_difference": -3.87, "mean_absolute_difference_as_percent_of_the_mean_size": 2.4, "mean_absolute_difference_in_changes_between_members_as_percent_of_their_mean_size": 2.2}, "r²SCAN-D4 against ωB97M-V": {"on_each_member's_sign": {"agree": 3, "disagree": 0}, "on_each_pair's_order": {"agree": 3, "disagree": 0}, "mean_difference": 9.7, "mean_absolute_difference_as_percent_of_the_mean_size": 6.1, "mean_absolute_difference_in_changes_between_members_as_percent_of_their_mean_size": 7.0}}}, {"quantity": "the enthalpy of the fastest path's highest saddle over the free reactants at 298 K, in kJ/mol", "methods_and_checks": ["Single points in def2-TZVPD in PySCF, on ωB97X-D3(BJ) structures (or in a few cases ωB97X-V's) that the learned potential OrbMol-v2 proposed, with harmonic thermal terms. Each is one reaction of free molecules in the gas, which was listed by rule, and the pair may react faster in another way. Against measurements on small molecules, ωB97M-V missed three of our five marks. Its reaction enthalpies are off by 7 kJ/mol on average (8%) in 27 cases with no transition metal, which passed, and by 20 (24%) in 14 with one, which missed. Its 16 rates of abstraction are off threefold on average, which passed. Its 12 other rates are off twentyfold, and their changes between like cases by 106%, which missed. The worst are its only two of transition metals: Ti(NMe2)4 with NH3 is ten million times too slow, for no known reason, and Fe(CO)4 with H2, which changes spin, 20,000 times too fast. Its 20 activation energies are off by 7 kJ/mol (42%), which missed. In that order CCSD(T), which lacks that Ti case, is off by 6%, 16%, elevenfold, eightfold and 21%. Four more cases have no calculated rate. Nearly all the rates are of silanes and germanes, and none is of Mo, W, Ru, Rh or Ir, nor of an exchange between centres, a silylation, an addition to an oxo or a transfer of O."], "members": [{"member": "VOCl3 + SiCl2 → VO(SiCl3)Cl2", "note": "Its own record has doubts.", "ωB97M-V": 1.0, "PW6B95-D3(BJ)": -6.1, "PBE0-D3(BJ)": -8.7, "r²SCAN-D4": -6.2}, {"member": "VOCl3 + SiF2 → VO(SiClF2)Cl2", "note": "Its own record has doubts.", "ωB97M-V": 11.3, "PW6B95-D3(BJ)": 3.6, "PBE0-D3(BJ)": 0.8, "r²SCAN-D4": 0.6}, {"member": "VOCl3 + SiH2 → VO(SiH2Cl)Cl2", "note": "Its own record has doubts.", "ωB97M-V": -24.9, "PW6B95-D3(BJ)": -36.6, "PBE0-D3(BJ)": -39.9, "r²SCAN-D4": -45.3}], "agreement": {"margin": 4.0, "all methods": {"on_each_member's_sign": {"agree": 1, "disagree": 0, "too_close_to_tell": 2}, "on_each_pair's_order": {"agree": 3, "disagree": 0}}, "PW6B95-D3(BJ) against ωB97M-V": {"on_each_member's_sign": {"agree": 1, "disagree": 0, "too_close_to_tell": 2}, "on_each_pair's_order": {"agree": 3, "disagree": 0}, "mean_difference": -8.83, "mean_absolute_difference_as_percent_of_the_mean_size": 71.2, "mean_absolute_difference_in_changes_between_members_as_percent_of_their_mean_size": 12.7}, "PBE0-D3(BJ) against ωB97M-V": {"on_each_member's_sign": {"agree": 1, "disagree": 0, "too_close_to_tell": 2}, "on_each_pair's_order": {"agree": 3, "disagree": 0}, "mean_difference": -11.7, "mean_absolute_difference_as_percent_of_the_mean_size": 94.6, "mean_absolute_difference_in_changes_between_members_as_percent_of_their_mean_size": 14.6}, "r²SCAN-D4 against ωB97M-V": {"on_each_member's_sign": {"agree": 1, "disagree": 0, "too_close_to_tell": 2}, "on_each_pair's_order": {"agree": 3, "disagree": 0}, "mean_difference": -12.8, "mean_absolute_difference_as_percent_of_the_mean_size": 103.0, "mean_absolute_difference_in_changes_between_members_as_percent_of_their_mean_size": 36.5}}}]}